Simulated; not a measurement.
{"material": "Pnma Ni₂Si(100) on R-3m Al₄C₃(0001)", "family": "metals on semiconductors and insulators", "design": {"substrate": "Al4C3", "film": "Ni2Si", "fit": 1}, "method": "One abrupt interface between two stoichiometric slabs in vacuum, at 0 K, with the film strained to the substrate. Indices are on the axes of each space group's standard setting. Each crystal was relaxed beforehand in r²SCAN+rVV10 in VASP. The learned potential PET-MAD ranked its faces and endings, and with D3 chose the arrangement, and but for magnetic metals and some other magnets set the film's thinning and inner displacements and each slab's far face, which DFT holds as they are. r²SCAN+rVV10 in our DFT code (PAW, 480 eV, dipole correction) relaxed up to 6 Å on each side of the interface, and the same atoms of each slab alone, for up to three pairs of endings. The values are those of the pair with the highest work of separation less the cost of its two cuts, which is the potential's less what the bare slabs gain in DFT. Band edges are those of the unstrained bulk crystals in HSE06, plus any spin–orbit shift from r²SCAN in VASP, lined up by the atoms' potentials in each slab's middle, and followed to the interface along any field there.", "check_against_measurements": {"summary": "The barriers were compared with published measurements on 249 pairs, whatever face was measured and with a pair's two barriers related by its measured gap, and were 0.45 eV off for electrons and 0.53 for holes (root mean square), with the largest misses on wide gaps. Their differences between two substrates under one metal beat predicting none, though for electrons only narrowly without the gaps of over 5 eV, but those between two metals on one substrate didn't: they were 0.44 eV off against 0.38, though 70% of those measured at 0.2 eV or more had the right sign. The works were compared with those of 62 pairs, mostly from liquid drops on ceramics or glass and then raised by 28% (the median by which the solid metals' calculated surface energies exceed their liquids' measured surface tensions), and were 0.76 J/m² too high on average, most of all on nitrides, SiC and diamond, and their differences were worse than predicting none (1.04 against 0.54 J/m²). The dipole is unchecked. Where two metals' barriers were calculated to differ by 0.65 eV or more, the measured difference was typically a third of that, so a ranking of metals is the calculation's, and may not hold in real contacts. The 25 electron barriers that were calculated at 0.6 eV or less, with 1.5 eV or more for holes, were 0.5 eV too low on average. About a fifth of the library was added after this comparison: most of its magnets, ordered alloys and semimetals, every crystal of over 24 atoms, and those with Pr, Nd or a noble gas. Eleven electron barriers with those metals, seven of them Cr's, were then 0.77 eV off, or 0.43 without Cr on BN, which was 2.2 eV too low. Three more were stopped unfinished.", "properties": {"electron barrier": {"bar": "missed, with an error in a change of substrate of 0.63 eV, against a bar of 0.40 and 1.31 for predicting no change", "least_change_taken_as_resolved": "0.65 eV"}, "hole barrier": {"bar": "missed, with an error in a change of substrate of 0.80 eV, against a bar of 0.40 and 1.71 for predicting no change", "least_change_taken_as_resolved": "0.8 eV"}}, "failed": {"a barrier's change between two metals on one substrate": "an error of 0.44 eV, against a bar of 0.40 and 0.38 for predicting no change", "work of separation": "an error in a change of 1.04 J/m², against a bar of 0.45 and 0.54 for predicting no change"}}, "known_limit": "Against measurements of liquid metals on crystals with a gap, this method's works of separation did worse than predicting no change. They are those of ideal, clean faces, and can be many times the measured ones, above all on diamond, SiC and nitrides. Our DFT code often warns that a k-mesh, which is shifted off Γ, lacks the crystal's symmetry. For 107 bulk crystals with that warning, the HSE06 gaps were within 0.1 eV of VASP's. Its effect on the slabs is untested.", "warnings": ["Nothing tests how far the two crystals would react in time, or whether this interface could be grown. Other faces, endings or oxygen contents can give very different values."], "caution": "Some of these results are doubtful; see the notes after them.", "substrate": {"formula": "Al4C3", "space_group": "R-3m", "lattice_lengths_A": [3.33, 3.33, 24.898], "face": "(0001)", "cells_in_the_ending": 1, "outer_planes_before_relaxing": "Al, C at 0.3 Å, Al at 2.2 Å", "on_the_relaxed_bare_face": "each element's outermost atom lies at a depth of 0.0 Å for Al and 0.2 Å for C", "hse06_gap_eV": 2.14, "r2scan_rvv10_gap_without_spin_orbit_coupling_eV": 1.67, "spin_orbit_coupling_included": false, "bare_ionisation_energy_eV": 4.65, "bare_electron_affinity_eV": 2.5}, "film": {"formula": "Ni2Si", "space_group": "Pnma", "lattice_lengths_A": [4.913, 3.698, 6.996], "face": "(100)", "cells_in_the_ending": 1, "outer_planes_before_relaxing": "Ni, Ni at 0.4 Å, NiSi at 1.1 Å, NiSi at 1.7 Å", "on_the_relaxed_bare_face": "each element's outermost atom lies at a depth of 0.0 Å for Ni and 0.6 Å for Si", "note": "The lattice lengths are the unstrained crystal's, and the bare levels the strained film's.", "bare_work_function_eV": 4.64}, "fit": "3 cells of Ni₂Si(100) on 8 of Al₄C₃(0001), with [001] along [1-210], in 76.8 Å² and 258 atoms; the film is strained by +4.0% and −4.8% in the plane and +0.7% along its normal", "values": {"electron_barrier_eV": 1.05, "hole_barrier_eV": 1.09, "work_of_separation_J_per_m2": 2.32, "shortest_distance_across_A": 2.04, "interface_dipole_eV": 1.08}, "standard_errors": {}, "definitions": {"electron_barrier_eV": "The substrate's conduction edge less the Fermi level.", "hole_barrier_eV": "The Fermi level less the substrate's valence edge.", "work_of_separation_J_per_m2": "The energy to part the interface into two relaxed slabs, with the film still strained.", "shortest_distance_across_A": "The shortest distance between an atom of the substrate and one of the film.", "interface_dipole_eV": "How far joining raises the film's levels against the substrate's, from where a common vacuum level puts them."}, "search": ["the learned potential PET-MAD, with D3's dispersion, relaxed 48 placings of 3 pairs of endings, and has a work of separation of 2.60 J/m² for this one", "Al₄C₃ ends, before relaxing and in one cell of its face, in Al, C at 0.3 Å, Al at 2.2 Å", "Ni₂Si ends, before relaxing and in one cell of its face, in Ni, Ni at 0.4 Å, NiSi at 1.1 Å, NiSi at 1.7 Å"], "other_endings": ["in the same DFT with Ni₂Si ending in Ni, NiSi at 0.7 Å, NiSi at 1.3 Å, Ni at 2.0 Å, which ranks 0.35 J/m² behind: electron barrier 1.24 eV, hole barrier 0.90 eV, dipole +1.01 eV and work of separation 1.99 J/m², with a bare work function of 4.76 eV for Ni₂Si and Ni–C nearest across (its joined cell's furthest atom, of Ni, moved 1.44 Å; less sure, for a rearranged joined cell)", "in the same DFT with Ni₂Si ending in NiSi, NiSi at 0.7 Å, Ni at 1.4 Å, Ni at 1.8 Å, which ranks 0.93 J/m² behind: electron barrier 0.77 eV, hole barrier 1.37 eV, dipole +1.25 eV and work of separation 1.41 J/m², with a bare work function of 4.53 eV for Ni₂Si and Si–C nearest across (its joined cell's furthest atom, of Ni, moved 0.69 Å)"], "bonding": "shortest distance across 2.04 Å (Ni–C, the film's atom first); contacts within 1.17 times their covalent radii and 0.7 Å of both atoms' shortest: Ni–C 10.4 per nm² at 2.04–2.17 Å, Ni–Al 23.4 per nm² at 2.32–2.69 Å", "structure": {"cell_A": [[6.661, 0.0, 0.0], [0.0, 11.537, 0.0], [0.0, 0.0, 50.4]], "symbols": "Al C Al C Al C Al Al C Al C Al C Al Al C Al C Al C Al Al C Al C Al C Al Al C Al C Al C Al Al C Al C Al C Al Al C Al C Al C Al Al C Al C Al C Al Al C Al C Al C Al Al C Al C Al C Al Al C Al C Al C Al Al C Al C Al C Al Al C Al C Al C Al Al C Al C Al C Al Al C Al C Al C Al Al C Al C Al C Al Al C Al C Al C Al Al C Al C Al C Al Al C Al C Al C Al Al C Al C Al C Al Al C Al C Al C Al Al C Al C Al C Al Al C Al C Al C Al Al C Al C Al C Al Ni Si Si Ni Ni Ni Ni Si Si Ni Ni Ni Ni Si Si Ni Ni Ni Ni Si Si Ni Ni Ni Ni Si Si Ni Ni Ni Ni Si Si Ni Ni Ni Ni Si Si Ni Ni Ni Ni Si Si Ni Ni Ni Ni Si Si Ni Ni Ni Ni Si Si Ni Ni Ni Ni Si Si Ni Ni Ni Ni Si Si Ni Ni Ni Ni Si Si Ni Ni Ni Ni Si Si Ni Ni Ni Ni Si Si Ni Ni Ni", "substrate_atoms": 168, "positions_from_the_learned_potential_A": [[6.66, 1.92, 7.32], [6.66, 11.53, 7.56], [0.0, 11.53, 9.5], [6.66, 1.92, 10.51], [1.67, 0.96, 11.49], [1.67, 0.96, 13.4], [6.66, 1.92, 13.74], [1.67, 0.96, 15.56], [0.0, 1.92, 15.89], [0.0, 1.92, 17.81], [1.67, 0.96, 18.8], [1.67, 2.88, 19.79], [1.67, 2.88, 21.7], [1.67, 0.96, 22.04], [3.33, 0.0, 23.86], [1.67, 0.96, 24.19], [1.67, 0.98, 26.1], [0.01, 11.52, 27.1], [6.61, 1.88, 28.08], [6.58, 1.83, 29.98], [4.97, 2.87, 30.41], [3.33, 1.92, 7.32], [3.33, 11.53, 7.56], [3.33, 11.53, 9.5], [3.33, 1.92, 10.51], [5.0, 0.96, 11.49], [5.0, 0.96, 13.4], [3.33, 1.92, 13.74], [5.0, 0.96, 15.56], [3.33, 1.92, 15.89], [3.33, 1.92, 17.81], [5.0, 0.96, 18.8], [5.0, 2.88, 19.79], [5.0, 2.88, 21.7], [5.0, 0.96, 22.04], [6.66, 0.0, 23.86], [5.0, 0.96, 24.19], [4.97, 0.97, 26.1], [3.34, 0.03, 27.1], [3.31, 1.98, 28.12], [3.25, 2.03, 30.04], [1.5, 2.92, 30.25], [1.66, 4.8, 7.32], [1.66, 2.88, 7.56], [1.67, 2.88, 9.5], [1.67, 4.8, 10.51], [3.33, 3.84, 11.49], [3.33, 3.85, 13.4], [1.67, 4.81, 13.74], [3.33, 3.85, 15.56], [1.67, 4.81, 15.89], [1.67, 4.81, 17.81], [3.33, 3.85, 18.8], [3.33, 5.77, 19.79], [3.33, 5.77, 21.7], [3.33, 3.85, 22.04], [5.0, 2.88, 23.86], [3.33, 3.85, 24.19], [3.35, 3.85, 26.1], [1.65, 2.89, 27.1], [1.69, 4.83, 28.06], [1.7, 4.84, 29.95], [0.09, 5.91, 30.26], [6.66, 7.69, 7.32], [6.66, 5.76, 7.56], [0.0, 5.76, 9.5], [6.66, 7.69, 10.51], [1.67, 6.73, 11.49], [1.67, 6.73, 13.4], [6.66, 7.69, 13.74], [1.67, 6.73, 15.56], [0.0, 7.69, 15.89], [0.0, 7.69, 17.81], [1.67, 6.73, 18.8], [1.67, 8.65, 19.79], [1.67, 8.65, 21.7], [1.67, 6.73, 22.04], [3.33, 5.77, 23.86], [1.67, 6.73, 24.19], [1.65, 6.74, 26.1], [0.01, 5.79, 27.1], [6.63, 7.75, 28.06], [6.61, 7.81, 29.97], [4.87, 8.65, 30.35], [4.99, 4.8, 7.32], [4.99, 2.88, 7.56], [5.0, 2.88, 9.5], [5.0, 4.8, 10.51], [0.0, 3.84, 11.49], [6.66, 3.85, 13.4], [5.0, 4.81, 13.74], [6.66, 3.85, 15.56], [5.0, 4.81, 15.89], [5.0, 4.81, 17.81], [6.66, 3.85, 18.8], [6.66, 5.77, 19.79], [6.66, 5.77, 21.7], [6.66, 3.85, 22.04], [1.67, 2.88, 23.86], [0.0, 3.85, 24.19], [0.01, 3.84, 26.1], [4.99, 2.89, 27.1], [5.06, 4.79, 28.1], [5.13, 4.8, 30.02], [3.44, 5.69, 30.35], [3.33, 7.69, 7.32], [3.33, 5.76, 7.56], [3.33, 5.76, 9.5], [3.33, 7.69, 10.51], [5.0, 6.73, 11.49], [5.0, 6.73, 13.4], [3.33, 7.69, 13.74], [5.0, 6.73, 15.56], [3.33, 7.69, 15.89], [3.33, 7.69, 17.81], [5.0, 6.73, 18.8], [5.0, 8.65, 19.79], [5.0, 8.65, 21.7], [5.0, 6.73, 22.04], [6.66, 5.77, 23.86], [5.0, 6.73, 24.19], [4.99, 6.72, 26.1], [3.35, 5.76, 27.09], [3.32, 7.64, 28.08], [3.28, 7.61, 30.01], [1.67, 8.68, 30.19], [1.66, 10.57, 7.32], [1.66, 8.65, 7.56], [1.67, 8.65, 9.5], [1.67, 10.57, 10.51], [3.33, 9.61, 11.49], [3.33, 9.61, 13.4], [1.67, 10.58, 13.74], [3.33, 9.61, 15.56], [1.67, 10.58, 15.89], [1.67, 10.58, 17.81], [3.33, 9.61, 18.8], [3.33, 11.54, 19.79], [3.33, 11.54, 21.7], [3.33, 9.61, 22.04], [5.0, 8.65, 23.86], [3.33, 9.61, 24.19], [3.33, 9.6, 26.1], [1.67, 8.66, 27.09], [1.73, 10.59, 28.07], [1.77, 10.59, 29.99], [0.05, 11.4, 30.23], [4.99, 10.57, 7.32], [4.99, 8.65, 7.56], [5.0, 8.65, 9.5], [5.0, 10.57, 10.51], [0.0, 9.61, 11.49], [6.66, 9.61, 13.4], [5.0, 10.58, 13.74], [6.66, 9.61, 15.56], [5.0, 10.58, 15.89], [5.0, 10.58, 17.81], [6.66, 9.61, 18.8], [6.66, 11.54, 19.79], [6.66, 11.54, 21.7], [6.66, 9.61, 22.04], [1.67, 8.65, 23.86], [0.0, 9.61, 24.19], [0.0, 9.64, 26.1], [4.97, 8.65, 27.09], [4.97, 10.57, 28.08], [4.96, 10.58, 29.99], [3.36, 0.12, 30.35], [1.46, 0.79, 43.08], [3.69, 0.79, 42.97], [0.34, 2.71, 42.7], [4.77, 2.71, 42.56], [2.5, 2.72, 41.86], [6.04, 0.79, 41.67], [3.77, 0.79, 40.67], [1.54, 0.79, 40.76], [4.89, 2.72, 40.26], [0.46, 2.72, 40.23], [2.76, 2.72, 39.35], [5.74, 0.79, 39.13], [1.39, 0.79, 38.4], [3.61, 0.79, 38.23], [0.28, 2.72, 37.88], [4.72, 2.71, 37.71], [2.37, 2.72, 36.9], [6.15, 0.81, 36.7], [3.84, 0.82, 35.94], [1.61, 0.8, 35.78], [4.92, 2.75, 35.5], [0.45, 2.66, 35.2], [2.8, 2.85, 34.45], [5.76, 0.58, 34.21], [1.5, 0.89, 33.49], [3.77, 0.71, 33.12], [0.74, 3.09, 32.97], [5.03, 2.73, 33.3], [2.94, 2.51, 32.05], [6.35, 1.38, 31.92], [1.46, 4.64, 43.08], [3.69, 4.64, 42.97], [0.34, 6.56, 42.7], [4.77, 6.56, 42.56], [2.5, 6.56, 41.86], [6.04, 4.64, 41.67], [3.77, 4.64, 40.67], [1.54, 4.64, 40.76], [4.89, 6.56, 40.26], [0.46, 6.56, 40.23], [2.76, 6.56, 39.35], [5.74, 4.64, 39.13], [1.39, 4.63, 38.4], [3.61, 4.64, 38.23], [0.28, 6.56, 37.88], [4.72, 6.56, 37.71], [2.43, 6.57, 36.88], [6.13, 4.61, 36.71], [3.77, 4.65, 35.93], [1.52, 4.63, 35.67], [4.82, 6.56, 35.35], [0.41, 6.65, 35.42], [2.63, 6.22, 34.26], [6.01, 4.75, 34.29], [1.74, 4.87, 31.96], [3.73, 4.59, 33.1], [0.53, 6.47, 33.08], [4.83, 6.69, 33.05], [2.59, 7.31, 31.96], [5.73, 4.65, 31.95], [1.46, 8.48, 43.08], [3.69, 8.48, 42.97], [0.34, 10.41, 42.7], [4.77, 10.41, 42.56], [2.5, 10.41, 41.86], [6.04, 8.48, 41.67], [3.77, 8.48, 40.67], [1.54, 8.48, 40.76], [4.89, 10.41, 40.26], [0.46, 10.41, 40.23], [2.76, 10.41, 39.35], [5.74, 8.48, 39.13], [1.39, 8.48, 38.4], [3.61, 8.49, 38.23], [0.28, 10.41, 37.88], [4.72, 10.4, 37.71], [2.43, 10.42, 36.92], [5.89, 8.48, 36.68], [3.62, 8.46, 35.53], [1.45, 8.51, 36.09], [4.88, 10.38, 35.46], [0.47, 10.4, 35.4], [2.84, 10.6, 34.44], [5.78, 8.64, 34.21], [1.57, 8.54, 33.85], [3.77, 8.8, 33.13], [0.31, 10.44, 33.08], [4.95, 10.55, 32.05], [2.28, 10.31, 32.05], [6.65, 8.33, 31.94]], "relaxed_positions_A": [[6.66, 1.92, 7.32], [6.66, 11.53, 7.56], [0.0, 11.53, 9.5], [6.66, 1.92, 10.51], [1.67, 0.96, 11.49], [1.67, 0.96, 13.4], [6.66, 1.92, 13.74], [1.67, 0.96, 15.56], [0.0, 1.92, 15.89], [0.0, 1.92, 17.81], [1.67, 0.96, 18.8], [1.67, 2.88, 19.79], [1.67, 2.88, 21.7], [1.67, 0.96, 22.04], [3.33, 0.0, 23.86], [1.67, 0.96, 24.19], [1.67, 0.97, 26.11], [0.01, 11.52, 27.11], [6.61, 1.88, 28.09], [6.58, 1.82, 30.0], [4.98, 2.88, 30.43], [3.33, 1.92, 7.32], [3.33, 11.53, 7.56], [3.33, 11.53, 9.5], [3.33, 1.92, 10.51], [5.0, 0.96, 11.49], [5.0, 0.96, 13.4], [3.33, 1.92, 13.74], [5.0, 0.96, 15.56], [3.33, 1.92, 15.89], [3.33, 1.92, 17.81], [5.0, 0.96, 18.8], [5.0, 2.88, 19.79], [5.0, 2.88, 21.7], [5.0, 0.96, 22.04], [6.66, 0.0, 23.86], [5.0, 0.96, 24.19], [4.97, 0.96, 26.11], [3.34, 0.02, 27.1], [3.31, 1.99, 28.12], [3.26, 2.04, 30.05], [1.51, 2.91, 30.25], [1.66, 4.8, 7.32], [1.66, 2.88, 7.56], [1.67, 2.88, 9.5], [1.67, 4.8, 10.51], [3.33, 3.84, 11.49], [3.33, 3.85, 13.4], [1.67, 4.81, 13.74], [3.33, 3.85, 15.56], [1.67, 4.81, 15.89], [1.67, 4.81, 17.81], [3.33, 3.85, 18.8], [3.33, 5.77, 19.79], [3.33, 5.77, 21.7], [3.33, 3.85, 22.04], [5.0, 2.88, 23.86], [3.33, 3.85, 24.19], [3.35, 3.86, 26.11], [1.65, 2.89, 27.1], [1.69, 4.83, 28.06], [1.71, 4.84, 29.95], [0.1, 5.9, 30.27], [6.66, 7.69, 7.32], [6.66, 5.76, 7.56], [0.0, 5.76, 9.5], [6.66, 7.69, 10.51], [1.67, 6.73, 11.49], [1.67, 6.73, 13.4], [6.66, 7.69, 13.74], [1.67, 6.73, 15.56], [0.0, 7.69, 15.89], [0.0, 7.69, 17.81], [1.67, 6.73, 18.8], [1.67, 8.65, 19.79], [1.67, 8.65, 21.7], [1.67, 6.73, 22.04], [3.33, 5.77, 23.86], [1.67, 6.73, 24.19], [1.65, 6.74, 26.1], [0.01, 5.79, 27.09], [6.63, 7.75, 28.08], [6.61, 7.81, 29.98], [4.88, 8.64, 30.35], [4.99, 4.8, 7.32], [4.99, 2.88, 7.56], [5.0, 2.88, 9.5], [5.0, 4.8, 10.51], [0.0, 3.84, 11.49], [6.66, 3.85, 13.4], [5.0, 4.81, 13.74], [6.66, 3.85, 15.56], [5.0, 4.81, 15.89], [5.0, 4.81, 17.81], [6.66, 3.85, 18.8], [6.66, 5.77, 19.79], [6.66, 5.77, 21.7], [6.66, 3.85, 22.04], [1.67, 2.88, 23.86], [0.0, 3.85, 24.19], [0.01, 3.84, 26.11], [4.99, 2.89, 27.1], [5.07, 4.79, 28.12], [5.15, 4.8, 30.03], [3.45, 5.68, 30.35], [3.33, 7.69, 7.32], [3.33, 5.76, 7.56], [3.33, 5.76, 9.5], [3.33, 7.69, 10.51], [5.0, 6.73, 11.49], [5.0, 6.73, 13.4], [3.33, 7.69, 13.74], [5.0, 6.73, 15.56], [3.33, 7.69, 15.89], [3.33, 7.69, 17.81], [5.0, 6.73, 18.8], [5.0, 8.65, 19.79], [5.0, 8.65, 21.7], [5.0, 6.73, 22.04], [6.66, 5.77, 23.86], [5.0, 6.73, 24.19], [5.0, 6.72, 26.11], [3.36, 5.76, 27.09], [3.31, 7.64, 28.1], [3.28, 7.6, 30.02], [1.68, 8.68, 30.25], [1.66, 10.57, 7.32], [1.66, 8.65, 7.56], [1.67, 8.65, 9.5], [1.67, 10.57, 10.51], [3.33, 9.61, 11.49], [3.33, 9.61, 13.4], [1.67, 10.58, 13.74], [3.33, 9.61, 15.56], [1.67, 10.58, 15.89], [1.67, 10.58, 17.81], [3.33, 9.61, 18.8], [3.33, 11.54, 19.79], [3.33, 11.54, 21.7], [3.33, 9.61, 22.04], [5.0, 8.65, 23.86], [3.33, 9.61, 24.19], [3.34, 9.59, 26.1], [1.67, 8.66, 27.09], [1.74, 10.58, 28.09], [1.79, 10.58, 30.0], [0.06, 11.4, 30.24], [4.99, 10.57, 7.32], [4.99, 8.65, 7.56], [5.0, 8.65, 9.5], [5.0, 10.57, 10.51], [0.0, 9.61, 11.49], [6.66, 9.61, 13.4], [5.0, 10.58, 13.74], [6.66, 9.61, 15.56], [5.0, 10.58, 15.89], [5.0, 10.58, 17.81], [6.66, 9.61, 18.8], [6.66, 11.54, 19.79], [6.66, 11.54, 21.7], [6.66, 9.61, 22.04], [1.67, 8.65, 23.86], [0.0, 9.61, 24.19], [0.01, 9.64, 26.11], [4.97, 8.65, 27.1], [4.98, 10.57, 28.1], [4.98, 10.57, 30.0], [3.38, 0.12, 30.34], [1.42, 0.79, 43.17], [3.65, 0.79, 43.07], [0.3, 2.71, 42.79], [4.74, 2.71, 42.66], [2.46, 2.71, 41.95], [6.01, 0.79, 41.77], [3.74, 0.79, 40.77], [1.5, 0.79, 40.85], [4.85, 2.71, 40.35], [0.43, 2.71, 40.32], [2.72, 2.71, 39.45], [5.7, 0.79, 39.23], [1.35, 0.78, 38.49], [3.57, 0.79, 38.33], [0.24, 2.71, 37.97], [4.68, 2.71, 37.81], [2.29, 2.72, 36.95], [6.18, 0.81, 36.75], [3.82, 0.81, 36.07], [1.62, 0.8, 35.78], [4.89, 2.73, 35.56], [0.41, 2.64, 35.2], [2.78, 2.87, 34.48], [5.68, 0.52, 34.24], [1.46, 0.89, 33.53], [3.72, 0.71, 33.09], [0.72, 3.11, 32.99], [5.02, 2.7, 33.36], [2.93, 2.53, 32.08], [6.33, 1.36, 31.97], [1.42, 4.63, 43.17], [3.65, 4.63, 43.07], [0.3, 6.56, 42.79], [4.74, 6.56, 42.66], [2.46, 6.56, 41.95], [6.01, 4.63, 41.77], [3.74, 4.63, 40.77], [1.5, 4.63, 40.85], [4.85, 6.56, 40.35], [0.43, 6.56, 40.32], [2.72, 6.56, 39.45], [5.7, 4.63, 39.23], [1.35, 4.63, 38.49], [3.57, 4.64, 38.33], [0.24, 6.56, 37.97], [4.68, 6.55, 37.81], [2.37, 6.56, 36.94], [6.15, 4.61, 36.77], [3.74, 4.63, 36.04], [1.49, 4.61, 35.65], [4.79, 6.54, 35.47], [0.39, 6.65, 35.42], [2.62, 6.18, 34.3], [5.92, 4.74, 34.37], [1.76, 4.88, 31.99], [3.75, 4.59, 33.11], [0.53, 6.44, 33.11], [4.83, 6.7, 33.2], [2.63, 7.3, 32.01], [5.78, 4.66, 32.02], [1.42, 8.48, 43.17], [3.65, 8.48, 43.07], [0.3, 10.4, 42.79], [4.74, 10.4, 42.66], [2.46, 10.4, 41.95], [6.01, 8.48, 41.77], [3.74, 8.48, 40.77], [1.5, 8.48, 40.85], [4.85, 10.4, 40.35], [0.43, 10.4, 40.32], [2.72, 10.4, 39.45], [5.7, 8.48, 39.23], [1.35, 8.47, 38.49], [3.57, 8.48, 38.33], [0.24, 10.4, 37.97], [4.68, 10.4, 37.81], [2.38, 10.41, 36.98], [5.9, 8.47, 36.74], [3.61, 8.44, 35.57], [1.45, 8.5, 36.12], [4.87, 10.37, 35.59], [0.49, 10.4, 35.4], [2.88, 10.63, 34.48], [5.77, 8.69, 34.25], [1.57, 8.54, 33.87], [3.77, 8.81, 33.17], [0.32, 10.43, 33.09], [4.96, 10.54, 32.08], [2.31, 10.33, 32.09], [6.63, 8.29, 31.98]], "largest_force_eV_per_A": 0.022}, "notes_on_the_results": {"warnings": ["The joined cell has rearranged, moving an atom of Ni in Ni₂Si by 1.6 Å, and another search could end elsewhere."]}, "run_times": ["structure search with the learned potential PET-MAD and D3 (258 atoms): 737 s on 16 vCPUs (Intel Xeon).", "r²SCAN+rVV10 potentials and edges of a bulk crystal in our DFT code (7 atoms): 5 s on 16 vCPUs (AMD EPYC).", "HSE06 band edges of a bulk crystal in our DFT code (7 atoms): 17 s on 16 vCPUs (AMD EPYC).", "r²SCAN+rVV10 relaxation of a slab in our DFT code, 7 runs (90 to 258 atoms): 105 to 645 s each on 16 vCPUs (AMD EPYC, Intel Xeon).", "r²SCAN+rVV10 single point of a slab in our DFT code, 3 runs (258 atoms): 367 to 468 s each on 60 vCPUs (AMD EPYC).", "r²SCAN+rVV10 single point of a slab in our DFT code, 4 runs (90 to 168 atoms): 124 to 228 s each on 16 vCPUs (AMD EPYC, Intel Xeon)."]}